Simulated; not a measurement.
{"material": "amorphous Si₄₉Ta₄₁Ti₁₀ oxide", "family": "silicate, aluminate and oxynitride glasses", "design": {"Al": 0, "Mg": 0, "Sr": 0, "La": 0, "Y": 0, "Sc": 0, "Ta": 41, "Ti": 10, "nitrogen": 0}, "nominal_atomic_percent": {"Si": 15.29, "Ta": 12.79, "Ti": 3.12, "O": 68.8}, "method": "One small cell of this glass, which a learned potential quenched from the melt. r²SCAN in the DFT code relaxed the atoms without spin, in a cell whose volume the potential had set, and HSE06 was run on the result. A gap lies between a cell's highest filled and lowest empty levels at Γ, so tail and defect states count. The formation energy is from the elements' crystals and O₂ and N₂ molecules, with no correction. The quench is many orders of magnitude faster than any real melt's, and the glass has no hydrogen or pores, so a deposited film may be denser or lighter. This composition may crystallise or unmix when it is really melted.", "check_against_measurements": "None of these values has been checked against measurements.", "atoms_in_the_cell": {"O": 53, "Si": 12, "Ta": 10, "Ti": 2}, "shows_crystalline_order": false, "formation_energy_ev_per_atom": -2.94, "r2scan_gap_ev": 3.576, "hse06_gap_ev": 4.857, "relaxation": {"converged": true, "steps": 15, "energy_change_ev": -0.35, "largest_force_left_ev_per_angstrom": 0.03}, "structure_from_the_learned_potential": {"cubic_cell_side_angstrom": 10.68, "positions_angstrom": {"O": [[4.699, 7.211, 0.944], [7.981, 4.395, 9.879], [6.357, 1.863, 5.77], [7.455, 7.004, 9.949], [6.604, 6.659, 7.314], [0.712, 7.572, 6.522], [4.199, 7.85, 5.576], [9.224, 8.653, 3.648], [1.958, 2.254, 2.786], [9.081, 5.161, 2.542], [8.951, 5.612, 7.631], [8.777, 2.121, 6.815], [4.361, 3.236, 1.912], [0.934, 10.602, 2.021], [0.556, 4.407, 6.505], [8.786, 1.896, 9.856], [9.251, 0.542, 3.004], [7.137, 4.21, 6.363], [2.438, 9.442, 7.402], [0.759, 1.884, 7.284], [2.603, 6.147, 4.336], [4.729, 10.59, 5.701], [1.08, 9.507, 9.851], [1.982, 7.109, 8.98], [1.965, 7.16, 1.271], [10.638, 6.309, 4.311], [0.978, 4.867, 2.131], [5.198, 8.767, 8.328], [6.463, 2.505, 0.349], [8.742, 10.457, 5.491], [0.719, 1.424, 10.26], [5.161, 6.295, 3.649], [4.15, 0.977, 3.252], [10.588, 3.652, 9.06], [0.581, 0.626, 4.987], [2.828, 5.848, 6.886], [6.908, 10.181, 3.73], [7.999, 6.343, 5.176], [10.481, 5.951, 0.101], [6.469, 4.682, 1.73], [7.517, 7.244, 2.33], [6.714, 2.555, 8.376], [3.521, 8.257, 3.068], [3.222, 1.292, 0.69], [2.404, 3.699, 8.264], [10.275, 3.043, 3.575], [6.472, 2.272, 3.053], [3.228, 9.379, 0.679], [10.046, 3.146, 1.022], [9.868, 7.655, 8.909], [10.356, 10.023, 7.675], [2.298, 4.999, 10.536], [4.754, 5.803, 9.136]], "Si": [[7.252, 2.68, 6.84], [3.415, 1.957, 2.152], [8.544, 10.088, 3.93], [3.879, 7.109, 4.167], [5.985, 3.152, 1.767], [1.274, 5.772, 0.828], [7.687, 5.688, 6.619], [10.24, 2.522, 10.222], [10.255, 4.087, 2.335], [7.457, 2.855, 9.798], [3.347, 7.994, 1.462], [0.901, 3.402, 7.753]], "Ta": [[0.346, 1.291, 3.289], [5.762, 0.904, 4.253], [4.147, 9.232, 6.814], [1.263, 6.004, 5.697], [8.918, 6.749, 3.627], [0.759, 8.477, 8.269], [1.807, 0.013, 0.392], [9.045, 6.002, 9.524], [2.954, 5.492, 8.773], [10.074, 0.733, 6.532]], "Ti": [[5.97, 7.158, 8.897], [5.985, 6.386, 2.032]]}}, "structure_relaxed_by_dft": {"cubic_cell_side_angstrom": 10.68, "positions_angstrom": {"O": [[4.607, 7.129, 0.97], [8.01, 4.467, 9.751], [6.451, 1.931, 5.663], [7.41, 7.13, 9.95], [6.482, 6.428, 7.42], [0.733, 7.481, 6.642], [4.236, 7.691, 5.561], [9.257, 8.645, 3.506], [2.026, 2.309, 2.763], [8.965, 5.209, 2.66], [9.005, 5.858, 7.632], [8.822, 2.009, 6.853], [4.417, 3.298, 1.889], [1.117, 10.538, 2.097], [0.58, 4.28, 6.615], [8.735, 1.936, 9.826], [9.371, 0.526, 2.836], [7.459, 4.212, 6.251], [2.491, 9.432, 7.159], [0.814, 1.755, 7.371], [2.457, 6.064, 4.403], [4.904, 10.509, 5.583], [1.39, 9.763, 9.613], [2.049, 7.146, 9.017], [1.863, 7.199, 1.281], [10.423, 6.218, 4.543], [0.858, 4.946, 2.186], [5.136, 8.668, 8.248], [6.423, 2.585, 0.223], [8.851, 10.516, 5.309], [0.592, 1.435, 10.615], [4.975, 6.009, 3.653], [4.24, 1.029, 3.209], [10.654, 3.562, 9.116], [0.668, 0.698, 4.925], [2.752, 5.79, 6.989], [6.994, 10.235, 3.557], [7.829, 6.592, 5.278], [10.334, 5.998, 0.189], [6.54, 4.709, 1.65], [7.269, 7.241, 2.564], [6.721, 2.658, 8.265], [3.49, 8.125, 3.112], [3.301, 1.338, 0.668], [2.471, 3.624, 8.351], [10.274, 3.022, 3.518], [6.549, 2.259, 2.918], [3.231, 9.376, 0.798], [9.843, 3.32, 1.005], [9.996, 7.759, 9.068], [10.325, 9.924, 7.545], [2.126, 5.005, 10.554], [4.728, 5.735, 9.261]], "Si": [[7.358, 2.687, 6.769], [3.475, 2.019, 2.136], [8.628, 10.116, 3.765], [3.779, 6.947, 4.187], [6.031, 3.188, 1.678], [1.153, 5.816, 0.855], [7.724, 5.736, 6.648], [10.163, 2.543, 10.306], [10.141, 4.149, 2.361], [7.449, 2.931, 9.7], [3.29, 7.951, 1.498], [0.977, 3.274, 7.846]], "Ta": [[0.416, 1.309, 3.222], [5.866, 0.927, 4.171], [4.198, 9.174, 6.671], [1.187, 5.907, 5.804], [8.816, 6.801, 3.714], [0.847, 8.504, 8.307], [1.915, 0.072, 0.432], [8.975, 6.158, 9.537], [2.927, 5.444, 8.844], [10.147, 0.69, 6.483]], "Ti": [[5.861, 7.114, 8.929], [5.854, 6.302, 2.097]]}}, "run_times": ["a learned potential's quench at 7 K/ps in LAMMPS, 4 melts to a run, 4 runs (397 to 401 atoms): 3,342 to 3,655 s each on 4 vCPUs (AMD EPYC).", "a learned potential's quench of 6 small cells in LAMMPS (80 atoms): 158 s on 4 vCPUs (AMD EPYC).", "r²SCAN relaxation, 6 runs (77 to 80 atoms): 64 to 141 s each on 16 vCPUs (Intel Xeon).", "r²SCAN single point, 6 runs (77 to 80 atoms): 7 to 19 s each on 16 vCPUs (Intel Xeon).", "HSE06 single point, 6 runs (77 to 80 atoms): 27 to 35 s each on 16 vCPUs (Intel Xeon)."]}